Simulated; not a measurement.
{"formula": "Ra3Mn2S6", "space_group": "I4/mmm", "property": "magnetic ground state among collinear orders", "method": {"name": "r²SCAN+rVV10", "program": "dft", "known_error": "On metals of V to Ni other than oxides and halides in our tests, it told rightly whether a magnet has a net moment or is an antiferromagnet in 82 of 96, made strong magnets' net moments 14% too large on average, and gave moments to 13 of 22 that have no magnetic order."}, "notes": ["The moments are spins alone, and a site's is that within a sphere whose radius is about 0.4 of its atom's shortest bond.", "A label such as S2 counts that element's sites, in the structure's order.", "The values with spin–orbit coupling rest on a further run, with no atom moved and the spins started along c. All the others leave it out.", "Nearly all the compounds of Ra from which the hull is built are copies of like elements' compounds, so a missing competing phase is likelier than usual.", "Plain r²SCAN's moments in the antiferromagnetic metals that we tested were about right where the measured ones are large, but 1 to 2 μB too high where those are about 2 μB or less. Plain r²SCAN also gives moments, small or large, to many metals that have no magnetic order.", "Without a U, r²SCAN+rVV10 can turn an insulating sulfide or selenide with moments into a metal, as r²SCAN did GaV₄S₈ in our tests, though most such metals had no gap in HSE06 either."], "caution": "Some of these results are doubtful; see the notes after them.", "structure": {"cell": {"a": 4.748, "c": 25.916}, "sites": [["Ra", "2a", 0, 0, 0], ["Ra", "4e", 0, 0, 0.1786], ["Mn", "4e", 0, 0, 0.3938], ["S", "4e", 0, 0, 0.3038], ["S", "8g", 0, 0.5, 0.086]], "relaxed_in": "r²SCAN+rVV10", "starting_structure": "a guess, made by putting other elements into another crystal's structure, with its cell estimated from like compounds, by learned potentials and a fit to DFT's volumes"}, "values": {"magnetic_order": "antiferromagnetic", "kind_of_order_is_decided_in_this_method": false, "net_moment_μB_per_formula_unit": 0.0, "site_moments_μB": {"Mn": [3.73, -3.73], "S2": [0.05, -0.05]}, "with_spin_orbit": {"sizes_of_spin_moments_μB": {"Mn": 3.71}}, "without_it_on_the_same_k_points": {"sizes_of_spin_moments_μB": {"Mn": 3.71}}, "list_of_orders": [{"order": "parallel spins", "energy_meV_per_magnetic_atom": 0}, {"order": "the ground state's order (spins opposed in none of the Mn–Mn pairs at 4.75 Å, all at 5.51 Å and none at 8.17 Å)", "energy_meV_per_magnetic_atom": 0.3}, {"order": "spins opposed in none of the Mn–Mn pairs at 4.75 Å, none at 5.51 Å and all at 8.17 Å", "energy_meV_per_magnetic_atom": 26}, {"order": "spins opposed in none of the Mn–Mn pairs at 4.75 Å, all at 5.51 Å and all at 8.17 Å", "energy_meV_per_magnetic_atom": 29}, {"order": "spins opposed in all of the Mn–Mn pairs at 4.75 Å, all at 5.51 Å and half at 8.17 Å", "energy_meV_per_magnetic_atom": 204}]}, "ground_state": {"method": "r²SCAN+rVV10", "program": "dft", "energy_above_hull_meV_per_atom": 40}, "notes_on_the_results": {"notes": ["By their coarse meshes of k-points, the list's energies can be several meV off.", "The magnetic order is undecided, since the lowest states are too close to rank with confidence. One of them has a net moment of 8.2 μB per formula unit, and the values are for another. Spins are parallel out to 4.75 Å, and opposed in all of the Mn–Mn pairs at 5.51 Å and in none at 6.71 Å. The spins form (001) layers 5.5 to 7.5 Å apart, two up and two down. The pairs that S bridges at over 140° are Mn–S–Mn at 4.75 Å (155°), all parallel.", "This is the lowest state found from 11 collinear starts. The list's distances and energies, per Mn, are from rougher runs with fewer k-points, on the structure relaxed from parallel spins. With the full k-points, and relaxed only where that promised a gain, this state lies 0.5 meV per Mn below parallel spins. Relaxing this order promised next to no gain, so its structure is the one to which the parallel start relaxed. The list leaves out further states, from +69 up."]}}